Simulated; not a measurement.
{"series": "The cleavage of fcc Cu, with Os on Cu sites, 1 in 4 cells", "what_changes": "the plane", "about": "These values are gathered from the members' own records, and the series may have further members that aren't given here. A pair of members is compared in the methods that have both. The methods disagree on it if two put it in opposite orders, each by more than any stated margin, and it's otherwise too close to tell if one is within that margin. Signs are counted likewise. A percentage is null where the mean size is within the margin. Agreement between methods doesn't show that they're right.", "quantities": [{"quantity": "the change in the relaxed work of separation, in eV for each guest", "methods_and_checks": ["The work of separation is the energy to part the crystal at a cut, per unit area, and so is the sum of the two new faces' energies. The rigid one moves the two sides apart with no atom relaxed, and the traction is its slope with the opening. The relaxed work's change for each guest is the guest's energy on the new face less that in the crystal, which is the segregation energy in Rice and Wang's theory of embrittlement. A negative one weakens the crystal. The number of guests is fixed, as in a fast fracture, and every cell is neutral. r²SCAN relaxed a member in VASP 6.6.1 (a patched build), and any other functional is a single point on its structures, strained to its own lattice but for HSE06 and r²SCAN+rVV10. On the cases calculated so far, the main method missed its check against published measurements, most of them taken from abstracts or at second hand: against solutes' measured enthalpies of segregation to elements' surfaces, the sign was right in 63 of 69. The size was off by 85% (0.33 eV) at the median of 30, and typically 1.7 times the measured one, and the order was right in 87% of the pairs whose measurements differ by over 30%."], "members": [{"member": "(1 1 1)", "note": "From either of two starts, a single point for PBEsol's value kept under half the moments of the state that it repeats, so it may be another magnetic state's. From either of two starts, a single point for RPBE's value kept under half the moments of the state that it repeats, so it may be another magnetic state's.", "r2SCAN": 0.5, "PBEsol": 0.52, "RPBE": 0.57, "r2SCAN+rVV10": 0.54}, {"member": "(1 0 0)", "note": "From either of two starts, a single point for PBEsol's value kept under half the moments of the state that it repeats, so it may be another magnetic state's.", "r2SCAN": 0.84, "PBEsol": 0.95, "RPBE": 0.96, "r2SCAN+rVV10": 0.86}], "agreement": {"margin": 0.03, "all methods": {"on_each_member's_sign": {"agree": 2, "disagree": 0}, "on_each_pair's_order": {"agree": 1, "disagree": 0}}, "PBEsol against r2SCAN": {"on_each_member's_sign": {"agree": 2, "disagree": 0}, "on_each_pair's_order": {"agree": 1, "disagree": 0}, "mean_difference": 0.065, "mean_absolute_difference_as_percent_of_the_mean_size": 9.7, "mean_absolute_difference_in_changes_between_members_as_percent_of_their_mean_size": 26.5}, "RPBE against r2SCAN": {"on_each_member's_sign": {"agree": 2, "disagree": 0}, "on_each_pair's_order": {"agree": 1, "disagree": 0}, "mean_difference": 0.095, "mean_absolute_difference_as_percent_of_the_mean_size": 14.2, "mean_absolute_difference_in_changes_between_members_as_percent_of_their_mean_size": 14.7}, "r2SCAN+rVV10 against r2SCAN": {"on_each_member's_sign": {"agree": 2, "disagree": 0}, "on_each_pair's_order": {"agree": 1, "disagree": 0}, "mean_difference": 0.03, "mean_absolute_difference_as_percent_of_the_mean_size": 4.5, "mean_absolute_difference_in_changes_between_members_as_percent_of_their_mean_size": 5.9}}}, {"quantity": "the change in the peak of the rigid traction, in per cent", "methods_and_checks": ["The work of separation is the energy to part the crystal at a cut, per unit area, and so is the sum of the two new faces' energies. The rigid one moves the two sides apart with no atom relaxed, and the traction is its slope with the opening. The relaxed work's change for each guest is the guest's energy on the new face less that in the crystal, which is the segregation energy in Rice and Wang's theory of embrittlement. A negative one weakens the crystal. The number of guests is fixed, as in a fast fracture, and every cell is neutral. r²SCAN relaxed a member in VASP 6.6.1 (a patched build), and any other functional is a single point on its structures, strained to its own lattice but for HSE06 and r²SCAN+rVV10. On the cases calculated so far, the main method missed its check against published measurements, most of them taken from abstracts or at second hand: against solutes' measured enthalpies of segregation to elements' surfaces, the sign was right in 63 of 69. The size was off by 85% (0.33 eV) at the median of 30, and typically 1.7 times the measured one, and the order was right in 87% of the pairs whose measurements differ by over 30%."], "members": [{"member": "(1 1 1)", "note": "From either of two starts, a single point for PBEsol's value kept under half the moments of the state that it repeats, so it may be another magnetic state's. From either of two starts, a single point for RPBE's value kept under half the moments of the state that it repeats, so it may be another magnetic state's.", "r2SCAN": 16.4, "PBEsol": 15.7, "RPBE": 21.6, "r2SCAN+rVV10": 15.9}, {"member": "(1 0 0)", "note": "From either of two starts, a single point for PBEsol's value kept under half the moments of the state that it repeats, so it may be another magnetic state's.", "r2SCAN": 17.2, "PBEsol": 16.5, "RPBE": 22.0, "r2SCAN+rVV10": 16.2}], "agreement": {"margin": 1.0, "all methods": {"on_each_member's_sign": {"agree": 2, "disagree": 0}, "on_each_pair's_order": {"agree": 0, "disagree": 0, "too_close_to_tell": 1}}, "PBEsol against r2SCAN": {"on_each_member's_sign": {"agree": 2, "disagree": 0}, "on_each_pair's_order": {"agree": 0, "disagree": 0, "too_close_to_tell": 1}, "mean_difference": -0.7, "mean_absolute_difference_as_percent_of_the_mean_size": 4.2, "mean_absolute_difference_in_changes_between_members_as_percent_of_their_mean_size": null}, "RPBE against r2SCAN": {"on_each_member's_sign": {"agree": 2, "disagree": 0}, "on_each_pair's_order": {"agree": 0, "disagree": 0, "too_close_to_tell": 1}, "mean_difference": 5.0, "mean_absolute_difference_as_percent_of_the_mean_size": 29.8, "mean_absolute_difference_in_changes_between_members_as_percent_of_their_mean_size": null}, "r2SCAN+rVV10 against r2SCAN": {"on_each_member's_sign": {"agree": 2, "disagree": 0}, "on_each_pair's_order": {"agree": 0, "disagree": 0, "too_close_to_tell": 1}, "mean_difference": -0.75, "mean_absolute_difference_as_percent_of_the_mean_size": 4.5, "mean_absolute_difference_in_changes_between_members_as_percent_of_their_mean_size": null}}}]}